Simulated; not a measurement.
{"series": "Adsorption of CF2 on GaN(10-10)", "what_changes": "how the surface is ended", "about": "These values are gathered from the members' own records, and the series may have further members that aren't given here. A pair of members is compared in the methods that have both. The methods disagree on it if two put it in opposite orders, each by more than any stated margin, and it's otherwise too close to tell if one is within that margin. Signs are counted likewise. A percentage is null where the mean size is within the margin. Agreement between methods doesn't show that they're right.", "quantities": [{"quantity": "adsorption energy, in eV", "methods_and_checks": ["Plane-wave PAW DFT, with one adsorbate in a periodic slab's cell. A learned potential proposed the poses, r²SCAN+rVV10 relaxed the best, and the other functionals took its lowest structure, which they relaxed again on metals and left as it was elsewhere, so another form may be lower in them. Each value is for the lowest structure found in which the adsorbate stays whole, counted from the clean slab and the free adsorbate, and is negative for binding. A member that reacted in every start, or in effect in its lowest structure, is missing. Reactions weren't searched for and no barrier was calculated, so a member with no remark on a lower product may be only metastable too. Members can also differ in their cell, as each one's coverage shows, and unlike surfaces in their slab's thickness and in how fully they're ended."], "members": [{"member": "bare GaN(10-10)", "note": "1.0 per nm²; C bonded to the surface's N at 1.39 Å, with 1 Ga–N bond of the slab opened; its class is unchecked against measurements", "r²SCAN+rVV10": -2.69, "rev-vdW-DF2": -2.54, "RPBE-D3": -2.29, "HSE06-D3": -2.64, "ωB97M-V": -2.42}, {"member": "GaN(10-10), with one F on each top Ga and one H on each top N", "note": "1.0 per nm²; C bonded to the surface's N at 1.44 Å, with 1 Ga–N bond of the slab opened; the search also met a lower product of a reaction, at -1.49 eV in r²SCAN+rVV10; its class is unchecked against measurements", "r²SCAN+rVV10": -1.12, "rev-vdW-DF2": -0.92, "RPBE-D3": -0.55, "HSE06-D3": -1.02, "ωB97M-V": -0.84}, {"member": "GaN(10-10), with one NH₂ on each top Ga and one H on each top N", "note": "1.0 per nm²; C bonded to the surface's N at 1.50 Å, hydrogen-bonded; the search also met a lower product of a reaction, at -2.35 eV in r²SCAN+rVV10; its class is unchecked against measurements", "r²SCAN+rVV10": -1.22, "rev-vdW-DF2": -1.12, "RPBE-D3": -0.91, "HSE06-D3": -1.18, "ωB97M-V": -0.91}, {"member": "GaN(10-10), with one OH on each top Ga and one H on each top N", "note": "1.0 per nm²; C bonded to the surface's N at 1.42 Å, with 1 Ga–N bond of the slab opened, reaching below the outermost atoms; the search also met a lower product of a reaction, at -2.27 eV in r²SCAN+rVV10; its class is unchecked against measurements", "r²SCAN+rVV10": -1.17, "rev-vdW-DF2": -0.97, "RPBE-D3": -0.6, "HSE06-D3": -1.05, "ωB97M-V": -0.87}], "agreement": {"margin": 0.05, "all methods": {"on_each_member's_sign": {"agree": 4, "disagree": 0}, "on_each_pair's_order": {"agree": 4, "disagree": 0, "too_close_to_tell": 2}}, "rev-vdW-DF2 against r²SCAN+rVV10": {"on_each_member's_sign": {"agree": 4, "disagree": 0}, "on_each_pair's_order": {"agree": 4, "disagree": 0, "too_close_to_tell": 2}, "mean_difference": 0.162, "mean_absolute_difference_as_percent_of_the_mean_size": 10.5, "mean_absolute_difference_in_changes_between_members_as_percent_of_their_mean_size": 7.4}, "RPBE-D3 against r²SCAN+rVV10": {"on_each_member's_sign": {"agree": 4, "disagree": 0}, "on_each_pair's_order": {"agree": 4, "disagree": 0, "too_close_to_tell": 2}, "mean_difference": 0.462, "mean_absolute_difference_as_percent_of_the_mean_size": 29.8, "mean_absolute_difference_in_changes_between_members_as_percent_of_their_mean_size": 20.0}, "HSE06-D3 against r²SCAN+rVV10": {"on_each_member's_sign": {"agree": 4, "disagree": 0}, "on_each_pair's_order": {"agree": 4, "disagree": 0, "too_close_to_tell": 2}, "mean_difference": 0.0775, "mean_absolute_difference_as_percent_of_the_mean_size": 5.0, "mean_absolute_difference_in_changes_between_members_as_percent_of_their_mean_size": 6.1}, "ωB97M-V against r²SCAN+rVV10": {"on_each_member's_sign": {"agree": 4, "disagree": 0}, "on_each_pair's_order": {"agree": 4, "disagree": 0, "too_close_to_tell": 2}, "mean_difference": 0.29, "mean_absolute_difference_as_percent_of_the_mean_size": 18.7, "mean_absolute_difference_in_changes_between_members_as_percent_of_their_mean_size": 2.9}}}]}